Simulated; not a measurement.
{"series": "Vacancies, alone or with a guest, diffusing along the coincidence interface of tetragonal MoSi2(110) with TiN(001)", "what_changes": "the moving element", "about": "These values are gathered from the members' own records, and the series may have further members that aren't given here. A pair of members is compared in the methods that have both. The methods disagree on it if two put it in opposite orders, each by more than any stated margin, and it's otherwise too close to tell if one is within that margin. Signs are counted likewise. A percentage is null where the mean size is within the margin. Agreement between methods doesn't show that they're right.", "quantities": [{"quantity": "migration barrier in the easiest direction, in eV", "methods_and_checks": ["r²SCAN forms and saddles in the DFT code, from a learned potential's search, with the other methods as single points on those structures, scaled to their own lattices. They're at 0 K, with one defect in a small periodic cell. Each migration barrier counts from the lowest state in its own cell, so an interface that binds the mover can have a higher one than the crystal and still carry more. A migration barrier leaves out the cost of forming the defect. Antisites weren't sought beside a guest, while one of the host's own defects stands for any small group that was found with that atom less or more. Guests weren't tried inside the liner or cap. This sort missed its lab check, of activation energies along wires' interfaces. Differences between liners or caps were off by 0.39 eV, or 128% of their measured size. Real liners and caps are often amorphous, and ours are crystals."], "members": [{"member": "the Si vacancy", "r²SCAN": 0.71, "PBEsol": 0.83, "RPBE": 0.64}, {"member": "S in place of Si, with one Si vacancy", "r²SCAN": 1.75, "PBEsol": 1.33, "RPBE": 1.46}], "agreement": {"margin": 0.05, "all methods": {"on_each_member's_sign": {"agree": 2, "disagree": 0}, "on_each_pair's_order": {"agree": 1, "disagree": 0}}, "PBEsol against r²SCAN": {"on_each_member's_sign": {"agree": 2, "disagree": 0}, "on_each_pair's_order": {"agree": 1, "disagree": 0}, "mean_difference": -0.15, "mean_absolute_difference_as_percent_of_the_mean_size": 22.0, "mean_absolute_difference_in_changes_between_members_as_percent_of_their_mean_size": 51.9}, "RPBE against r²SCAN": {"on_each_member's_sign": {"agree": 2, "disagree": 0}, "on_each_pair's_order": {"agree": 1, "disagree": 0}, "mean_difference": -0.18, "mean_absolute_difference_as_percent_of_the_mean_size": 14.6, "mean_absolute_difference_in_changes_between_members_as_percent_of_their_mean_size": 21.2}}}, {"quantity": "segregation energy of the lowest state, in eV (negative where it's bound)", "methods_and_checks": ["r²SCAN forms and saddles in the DFT code, from a learned potential's search, with the other methods as single points on those structures, scaled to their own lattices. They're at 0 K, with one defect in a small periodic cell. Each migration barrier counts from the lowest state in its own cell, so an interface that binds the mover can have a higher one than the crystal and still carry more. A migration barrier leaves out the cost of forming the defect. Antisites weren't sought beside a guest, while one of the host's own defects stands for any small group that was found with that atom less or more. Guests weren't tried inside the liner or cap. This sort missed its lab check, of activation energies along wires' interfaces. Differences between liners or caps were off by 0.39 eV, or 128% of their measured size. Real liners and caps are often amorphous, and ours are crystals. The perfect crystal's energy, from which a segregation energy counts, is corrected to a cell of 432 sites, by a method's own change there, or else by that of r²SCAN (or RPBE, for RPBE+D4). In MoSi2 and WSi2 a defect's energy can converge slowly with the cell's size. So a weak binding's sign may differ at a lower coverage. "], "members": [{"member": "the Si vacancy", "r²SCAN": -1.52, "PBEsol": -1.52, "RPBE": -1.32}, {"member": "S in place of Si, with one Si vacancy", "r²SCAN": -2.27, "PBEsol": -1.9, "RPBE": -2.0}], "agreement": {"margin": 0.05, "all methods": {"on_each_member's_sign": {"agree": 2, "disagree": 0}, "on_each_pair's_order": {"agree": 1, "disagree": 0}}, "PBEsol against r²SCAN": {"on_each_member's_sign": {"agree": 2, "disagree": 0}, "on_each_pair's_order": {"agree": 1, "disagree": 0}, "mean_difference": 0.185, "mean_absolute_difference_as_percent_of_the_mean_size": 9.8, "mean_absolute_difference_in_changes_between_members_as_percent_of_their_mean_size": 49.3}, "RPBE against r²SCAN": {"on_each_member's_sign": {"agree": 2, "disagree": 0}, "on_each_pair's_order": {"agree": 1, "disagree": 0}, "mean_difference": 0.235, "mean_absolute_difference_as_percent_of_the_mean_size": 12.4, "mean_absolute_difference_in_changes_between_members_as_percent_of_their_mean_size": 9.3}}}, {"quantity": "migration barrier in the easiest direction less the perfect crystal's, in eV", "methods_and_checks": ["r²SCAN forms and saddles in the DFT code, from a learned potential's search, with the other methods as single points on those structures, scaled to their own lattices. They're at 0 K, with one defect in a small periodic cell. Each migration barrier counts from the lowest state in its own cell, so an interface that binds the mover can have a higher one than the crystal and still carry more. A migration barrier leaves out the cost of forming the defect. Antisites weren't sought beside a guest, while one of the host's own defects stands for any small group that was found with that atom less or more. Guests weren't tried inside the liner or cap. This sort missed its lab check, of activation energies along wires' interfaces. Differences between liners or caps were off by 0.39 eV, or 128% of their measured size. Real liners and caps are often amorphous, and ours are crystals."], "members": [{"member": "the Si vacancy", "r²SCAN": 0.13, "PBEsol": 0.24, "RPBE": 0.11}, {"member": "S in place of Si, with one Si vacancy", "r²SCAN": 0.6, "PBEsol": 0.21, "RPBE": 0.42}], "agreement": {"margin": 0.05, "all methods": {"on_each_member's_sign": {"agree": 2, "disagree": 0}, "on_each_pair's_order": {"agree": 0, "disagree": 0, "too_close_to_tell": 1}}, "PBEsol against r²SCAN": {"on_each_member's_sign": {"agree": 2, "disagree": 0}, "on_each_pair's_order": {"agree": 0, "disagree": 0, "too_close_to_tell": 1}, "mean_difference": -0.14, "mean_absolute_difference_as_percent_of_the_mean_size": 68.5, "mean_absolute_difference_in_changes_between_members_as_percent_of_their_mean_size": 106.4}, "RPBE against r²SCAN": {"on_each_member's_sign": {"agree": 2, "disagree": 0}, "on_each_pair's_order": {"agree": 1, "disagree": 0}, "mean_difference": -0.1, "mean_absolute_difference_as_percent_of_the_mean_size": 27.4, "mean_absolute_difference_in_changes_between_members_as_percent_of_their_mean_size": 34.0}}}, {"quantity": "activation energy of that mover's dilute flux in the easiest direction less the perfect crystal's, in eV (with the segregation energy counted)", "methods_and_checks": ["r²SCAN forms and saddles in the DFT code, from a learned potential's search, with the other methods as single points on those structures, scaled to their own lattices. They're at 0 K, with one defect in a small periodic cell. Each migration barrier counts from the lowest state in its own cell, so an interface that binds the mover can have a higher one than the crystal and still carry more. A migration barrier leaves out the cost of forming the defect. Antisites weren't sought beside a guest, while one of the host's own defects stands for any small group that was found with that atom less or more. Guests weren't tried inside the liner or cap. This sort missed its lab check, of activation energies along wires' interfaces. Differences between liners or caps were off by 0.39 eV, or 128% of their measured size. Real liners and caps are often amorphous, and ours are crystals. The perfect crystal's energy, from which a segregation energy counts, is corrected to a cell of 432 sites, by a method's own change there, or else by that of r²SCAN (or RPBE, for RPBE+D4). In MoSi2 and WSi2 a defect's energy can converge slowly with the cell's size. So a weak binding's sign may differ at a lower coverage. "], "members": [{"member": "the Si vacancy", "r²SCAN": -1.39, "PBEsol": -1.28, "RPBE": -1.2}, {"member": "S in place of Si, with one Si vacancy", "r²SCAN": -1.68, "PBEsol": -1.69, "RPBE": -1.59}], "agreement": {"margin": 0.05, "all methods": {"on_each_member's_sign": {"agree": 2, "disagree": 0}, "on_each_pair's_order": {"agree": 1, "disagree": 0}}, "PBEsol against r²SCAN": {"on_each_member's_sign": {"agree": 2, "disagree": 0}, "on_each_pair's_order": {"agree": 1, "disagree": 0}, "mean_difference": 0.05, "mean_absolute_difference_as_percent_of_the_mean_size": 3.9, "mean_absolute_difference_in_changes_between_members_as_percent_of_their_mean_size": 41.4}, "RPBE against r²SCAN": {"on_each_member's_sign": {"agree": 2, "disagree": 0}, "on_each_pair's_order": {"agree": 1, "disagree": 0}, "mean_difference": 0.14, "mean_absolute_difference_as_percent_of_the_mean_size": 9.1, "mean_absolute_difference_in_changes_between_members_as_percent_of_their_mean_size": 34.5}}}]}